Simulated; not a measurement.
{"property": "binding of a point defect to a dislocation", "host": "Au", "host_structure": "fcc", "dislocation": "1/2⟨110⟩ edge dislocation", "burgers_vector": "1/2⟨110⟩, 2.89 Å long", "line": "⟨112⟩", "glide_plane": "{111}", "defect": "Si in place of Au", "series": ["Substitutes for Au, and its vacancy, at the 1/2⟨110⟩ edge dislocation in Au, by defect", "Si in place of Au at the dislocations of Au, by dislocation", "Substitutional Si at the 1/2⟨110⟩ edge dislocation in fcc elements, by host"], "definition": "The defect's energy in the perfect crystal less that at its best place found at the core, each over the same cell without it, so that a positive value means attraction. The defect is defined by the atoms added and removed, and may take any shape.", "cell": "A periodic cell of 744 atoms, 10.0 Å long along the line, has two straight dislocations of opposite sign. Each lies 26 Å from the nearest other, and the cell was strained to cancel its mean normal stresses across the line, which leaves shear stresses of up to 0.5 GPa. Like dislocations repeat every 45 Å on a glide plane, which makes a split or spread core narrower than a lone one. One dislocation takes the defect.", "method": "Plane-wave PAW DFT in our DFT code, at 0 K, with no vibrations or spin–orbit coupling. Every run has a cutoff of 330 eV (the middle of its fade, and below the program's default for many elements), with our DFT code's larger frozen core for Au, and Gaussian smearing of 0.25 eV. PBEsol relaxed the structures, at its own lattice. The values in r²SCAN and RPBE are single points on those, scaled to each one's own volume. Each supercell's energy follows our DFT code's search for lower electronic states, magnetic ones included. The reference is a perfect supercell of 288 atoms with the same length along the line. Forces are under 0.02 eV/Å, with the atoms over 12 Å across the line from the defect held, on a 1×1×2 k-mesh that is shifted by a quarter step. Half-shifted meshes of 2×2×6 and 3×3×6 in the two cells, run from the same moments with no new search, change PBEsol's binding by +0.07 eV, which is added to each method's value. They also decide between places within 0.08 eV.", "search": "At the core the learned potential PET-MAD made 38 relaxations, from unlike sites and from random leaps. DFT relaxed 5 structures: the lowest of those and some sites picked for their strain or bonding. The perfect crystal was searched likewise, with 1 in DFT.", "known_errors": "This kind of calculation narrowly missed its check against measurements. r²SCAN gave 9 of 13 bindings within a factor of 1.5 (median error 18%), while H in Al, N in Fe, O in Ta and Ag in Al were 36 to 70% too weak. Differences between like cases had 13 of 16 signs right, but a median error of 53%, where 50% was allowed. That covers only the hosts Al, Fe, Ni, Cu, Ag, Ta and W. In a test with embedded-atom potentials, this cell bound a vacancy 16% more strongly in Al and 26% more strongly in Cu than a cell over twice as wide. In 5 DFT repeats, a line at least half as long again changed the binding by 0.015 eV (3%) on average. In 11 random cases, a search twice as wide and from another seed changed none by over 0.03 eV (3%). On nine bindings in Al, Cu, Mo and W, eight of them in smaller cells, r²SCAN in VASP differed by 0.012 eV (2%) on average, and by at most 0.035 eV (9%). On 27 in Al, Nb and Ta it differed by 0.029 eV (4%) on average, and most for Fe, whose moments differed too: by 0.12 eV (14%) in Ta, and by 0.23 eV in Nb, where our DFT code found no binding. In 58 tests of r²SCAN, PBEsol and RPBE on small cells, these settings gave forces within 0.5% of those at 600 eV with the default cores.", "doubts": ["Some of these results are doubtful; see the notes after them."], "binding_energy_eV": {"PBEsol": 0.38, "r²SCAN": 0.47, "RPBE": 0.4}, "agreement": "All find attraction. They span 0.09 eV, or 22% of their mean size.", "by_place": {"about": "PBEsol's binding at each unlike place that it relaxed, on the relaxations' mesh, plus the finer meshes' change of the best place's binding. So the other rows can be 0.1 eV off.", "columns": ["x from the core's middle (Å)", "y", "the clean site's volume (% over the crystal's)", "nearest atoms", "binding (eV)"], "rows": [[-4.1, -0.8, -1.4, "11 Au at 2.60–3.18 Å", 0.38], [-5.5, -0.8, -1.3, "11 Au at 2.61–3.13 Å", 0.36], [-4.6, 1.6, 5.3, "6 Au at 2.45–2.71 Å", 0.23], [15.3, -0.4, 0.0, "12 Au at 2.75–2.91 Å", -0.02, "between the dislocations"]]}, "structures_in_PBEsol": {"about": "Of the main states. Atoms are given in Å from the guest, with z along the line, and at the core y normal to {111}. The crystal's nearest neighbours are 2.89 Å apart. A Löwdin charge depends on its basis, and suits only a comparison of the two places.", "clean_core": {"atoms_unlike_the_crystal's_by_common_neighbour_analysis_in_5.00_ang_of_line": {"hcp": 10, "other": 9}}, "at_the_core": {"ang_from_the_core's_middle": 4.2, "side": "the extra half-plane's (compressed)", "clean_site's_Voronoi_volume_percent_over_the_crystal's": -1.4, "nearest_atoms": "11 Au at 2.60–3.18 Å", "ang_off_its_site": 0.18, "host_atoms_that_moved_over_0.3_bonds": 0, "Lowdin_charge_e": -0.7, "moment_added_to_the_cell_muB": 0.0, "atoms": ["Si 0.00 0.00 0.00", "Au -1.37 -0.06 -2.21", "Au 2.60 -0.02 -0.09", "Au 0.89 2.23 -1.06", "Au -0.64 2.16 1.36", "Au 1.18 -0.06 2.36", "Au -2.64 0.03 0.32", "Au 1.20 -2.41 -0.65", "Au 1.34 -0.10 -2.56", "Au -1.57 -2.45 -0.57", "Au -0.18 -2.52 1.88", "Au -1.51 -0.13 2.80", "Au -2.28 2.40 -1.19", "Au 2.55 2.33 1.50", "Au -0.16 -2.52 -3.14", "Au 2.63 -2.51 1.80", "Au -3.00 -2.43 1.95"]}, "in_the_perfect_crystal": {"nearest_atoms": "12 Au at 2.85–2.87 Å", "ang_off_its_site": 0.0, "host_atoms_that_moved_over_0.3_bonds": 0, "Lowdin_charge_e": -0.69, "moment_added_to_the_cell_muB": 0.0, "atoms": ["Si 0.00 0.00 0.00", "Au 1.42 2.32 0.82", "Au 0.00 2.32 -1.65", "Au -1.43 2.32 0.82", "Au 2.85 0.00 -0.01", "Au 1.43 0.00 2.47", "Au -2.85 0.00 0.00", "Au -1.42 -2.33 -0.83", "Au 0.00 -2.33 1.64", "Au -1.42 0.00 -2.48", "Au -1.43 0.00 2.48", "Au 1.43 -2.33 -0.83", "Au 1.43 0.00 -2.48", "Au 0.00 2.36 3.34", "Au 2.89 2.36 -1.67", "Au -2.90 2.36 -1.67", "Au -2.89 -2.37 1.67", "Au 2.90 -2.37 1.66", "Au 0.00 -2.37 -3.35"]}}, "notes_on_the_results": {"doubts": ["The other methods borrow the main one's correction for the k-mesh. For this guest their difference from it changes between perfect supercells, so their bindings may be a tenth or more off."]}, "run_times": ["PBEsol relaxation of the host alone in the dipole's cell, with a search for lower electronic states, in our DFT code (744 atoms): 308 s on one H100.", "a search of a defect's sites and shapes, with the learned potential PET-MAD, 2 runs (288 to 744 atoms): 134 to 354 s each on 16 vCPUs (AMD EPYC).", "PBEsol relaxation of the defect in the dipole's cell, with a search for lower electronic states, in our DFT code, 5 runs (744 atoms): 238 to 245 s each on one H100.", "PBEsol single point of the host alone in the dipole's cell, on a finer mesh, in our DFT code (744 atoms): 249 s on one H100.", "PBEsol single point of the defect in the dipole's cell, on a finer mesh, in our DFT code, 2 runs (744 atoms): 248 to 251 s each on one H100.", "r²SCAN single point of the defect in the dipole's cell, with a search for lower electronic states, in our DFT code (744 atoms): 332 s on one H100.", "r²SCAN single point of the host alone in the dipole's cell, with a search for lower electronic states, in our DFT code (744 atoms): 338 s on one H100.", "RPBE single point of the defect in the dipole's cell, with a search for lower electronic states, in our DFT code (744 atoms): 205 s on one H100.", "RPBE single point of the host alone in the dipole's cell, with a search for lower electronic states, in our DFT code (744 atoms): 200 s on one H100.", "PBEsol relaxation of the host alone in the perfect supercell, with a search for lower electronic states, in our DFT code (288 atoms): 30 s on one H100.", "PBEsol relaxation of the defect in the perfect supercell, with a search for lower electronic states, in our DFT code (288 atoms): 33 s on one H100.", "PBEsol single point of the host alone in the perfect supercell, on a finer mesh, in our DFT code (288 atoms): 30 s on one H100.", "PBEsol single point of the defect in the perfect supercell, on a finer mesh, in our DFT code (288 atoms): 31 s on one H100.", "r²SCAN single point of the defect in the perfect supercell, with a search for lower electronic states, in our DFT code (288 atoms): 43 s on one H100.", "r²SCAN single point of the host alone in the perfect supercell, with a search for lower electronic states, in our DFT code (288 atoms): 42 s on one H100.", "RPBE single point of the defect in the perfect supercell, with a search for lower electronic states, in our DFT code (288 atoms): 28 s on one H100.", "RPBE single point of the host alone in the perfect supercell, with a search for lower electronic states, in our DFT code (288 atoms): 31 s on one H100."]}